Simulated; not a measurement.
{"formula": "Hf6PdGe2", "space_group": "P-62m", "property": "plasma frequency and Fermi velocity", "method": {"name": "r²SCAN", "program": "The DFT code and BoltzTraP2 26.3.1", "known_error": "In our tests on 28 metals, its plasma frequencies missed the measured ones by 13% in the median and were mostly too high, most of all in the magnets Fe and FeSn, at 1.7 and 2.6 times the measured."}, "notes": ["BoltzTraP2 interpolated the bands from 120 irreducible k-points. The sums over the Fermi surface are at 300 K, without spin–orbit coupling. The plasma frequency is Drude's, unscreened. All electrons are taken to have one mean free path λ, which isn't calculated. Correlations that make electrons heavier are left out."], "values": {"plasma_frequency_eV": 3.47, "rms_fermi_velocity_1e5_m_per_s": 3.55, "resistivity_times_mean_free_path_1e-16_ohm_m2": 15.3, "lowest_plasma_frequency_eV": 2.08, "highest_plasma_frequency_eV": 5.24, "resistivity_times_mean_free_path_along_best_axis_1e-16_ohm_m2": 7.03, "resistivity_times_mean_free_path_along_worst_axis_1e-16_ohm_m2": 36.8}, "structure": {"cell": {"a": 7.57, "c": 3.549}, "sites": [["Hf", "3f", 0.4072, 0, 0], ["Hf", "3g", 0.7375, 0, 0.5], ["Pd", "1a", 0, 0, 0], ["Ge", "2d", "1/3", "2/3", 0.5]], "relaxed_in": "r²SCAN", "starting_structure": "a guess, made by putting other elements into a structure that a learned potential had relaxed, and scaling its cell"}, "ground_state": {"method": "r²SCAN", "program": "dft", "energy_above_hull_meV_per_atom": 89, "magnetic_order": "none"}, "notes_on_the_results": {"notes": ["The plasma frequency is 2.08 eV in the ab plane and 5.24 along c, with a root mean square of 3.47. On their own k-mesh, these sums have 0.71 states per eV and atom at the Fermi level.", "The resistivity times λ is 36.8 × 10⁻¹⁶ Ω m² in the ab plane and 7.03 along c, with a harmonic mean of 15.3."]}, "run_times": {"this_property": ["r²SCAN single point with band energies, 2 runs (9 atoms, 297 k-points): 46 s (bands at 49 k-points) and 68 s (bands at 120 k-points) on 4 vCPUs (Intel Xeon).", "r²SCAN single point with band energies (9 atoms, 297 k-points, bands at 320 k-points): 60 s on 16 vCPUs (Intel Xeon).", "BoltzTraP2, band interpolation and Boltzmann transport, 2 runs (9 atoms, 8 bands): 4 s (49 irreducible k-points) and 4 s (120 irreducible k-points) on 4 vCPUs (AMD EPYC).", "Together these used 24 vCPU-minutes."]}}